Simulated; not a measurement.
{"material": "I4₁/amd Sn(100) on P-3m1 GeSb₄Te₇(0001)", "family": "metals on semiconductors and insulators", "design": {"substrate": "GeSb4Te7", "film": "Sn", "fit": 1}, "method": "Our DFT code. r²SCAN+rVV10 with PAW at 480 eV and a dipole correction, on two stoichiometric slabs that meet at one interface, in vacuum. A metal's slab is about 12 Å thick, and another's about 18 to 22 Å, or less in the densest crystals. The learned potential PET-MAD, with D3, thins the strained film, relaxes each slab's far face, and searches the placings of a few stored endings. It moves a magnetic metal, and some other magnets, only as a whole, and those thin as a usual metal does. For up to three pairs of endings, DFT then relaxes up to 6 Å on each side of the interface, with the rest of the film rigid, and the same atoms of each slab alone. The values are those of the pair with the highest work of separation less the cost of its two cuts, which is the potential's less what the bare slabs gain in DFT. Band edges are the unstrained bulk crystals' in HSE06, plus spin–orbit shifts from r²SCAN in VASP where an element is as heavy as Cu (in a magnet, only with Se, Br, Te or I). They are lined up by the atoms' potentials in each slab's middle, and followed to the interface along any field there. Where a metal's carriers enter r²SCAN's own bands, they are read just behind the relaxed atoms. The crystals were relaxed once beforehand in VASP's r²SCAN+rVV10, and PET-MAD ranked their faces.", "check_against_measurements": {"summary": "The barriers were compared with published measurements on 249 pairs, whatever face was measured and with a pair's two barriers related by its measured gap, and were 0.45 eV off for electrons and 0.53 for holes (root mean square), with the largest misses on wide gaps. Their differences between two substrates under one metal beat predicting none, though for electrons only narrowly without the gaps of over 5 eV, but those between two metals on one substrate didn't: they were 0.44 eV off against 0.38, though 70% of those measured at 0.2 eV or more had the right sign. The works were compared with those of 62 pairs, mostly from liquid drops on ceramics or glass and then raised by 28% (the median by which the solid metals' calculated surface energies exceed their liquids' measured surface tensions), and were 0.76 J/m² too high on average, most of all on nitrides, SiC and diamond, and their differences were worse than predicting none (1.04 against 0.54 J/m²). The dipole is unchecked. Where two metals' barriers were calculated to differ by 0.65 eV or more, the measured difference was typically a third of that, so a ranking of metals is the calculation's, and may not hold in real contacts. The 25 electron barriers that were calculated at 0.6 eV or less, with 1.5 eV or more for holes, were 0.5 eV too low on average. About a fifth of the library was added after this comparison: most of its magnets, ordered alloys and semimetals, every crystal of over 24 atoms, and those with Pr, Nd or a noble gas. Eleven electron barriers with those metals, seven of them Cr's, were then 0.77 eV off, or 0.43 without Cr on BN, which was 2.2 eV too low. Three more were stopped unfinished.", "properties": {"electron barrier": {"bar": "missed, with an error in a change of substrate of 0.63 eV, against a bar of 0.40 and 1.31 for predicting no change", "least_change_taken_as_resolved": "0.65 eV"}, "hole barrier": {"bar": "missed, with an error in a change of substrate of 0.80 eV, against a bar of 0.40 and 1.71 for predicting no change", "least_change_taken_as_resolved": "0.8 eV"}}, "failed": {"a barrier's change between two metals on one substrate": "an error of 0.44 eV, against a bar of 0.40 and 0.38 for predicting no change", "work of separation": "an error in a change of 1.04 J/m², against a bar of 0.45 and 0.54 for predicting no change"}}, "known_limit": "Against measurements of liquid metals on crystals with a gap, this method's works of separation did worse than predicting no change. They are those of ideal, clean faces, and can be many times the measured ones, above all on diamond, SiC and nitrides.", "no_result": "The band edges of bulk GeSb₄Te₇ couldn't be calculated, so no DFT was run on the interface. The electrons did not reach self-consistency.", "run_times": ["structure search with the learned potential PET-MAD and D3 (132 atoms): 104 s on 16 vCPUs (Intel Xeon).", "r²SCAN+rVV10 potentials and edges of a bulk crystal in our DFT code (12 atoms): 17 s on 16 vCPUs (AMD EPYC).", "HSE06 band edges of a bulk crystal in our DFT code (12 atoms): 36 s on 16 vCPUs (AMD EPYC).", "a step, with no result: 393 s on 16 vCPUs (AMD EPYC)."]}